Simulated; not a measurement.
{"formula": "Fr2RbAgF6", "space_group": "Fm-3m", "property": "altermagnetism and spin splitting", "method": {"name": "r²SCAN", "program": "dft", "known_error": "Its classing of a given order agreed with a second analysis for all 137 antiferromagnets in our tests, so it is as sure as the calculated order and structure."}, "notes": ["In the calculated order, spins are opposed in half of the Ag–Ag pairs at 6.70 Å and in all at 9.47 Å. The real crystal's pattern can be another.", "The values leave out spin–orbit coupling.", "The remaining notes are on the crystal's structure and ground state.", "Nearly all the compounds of Fr from which the hull is built are copies of like elements' compounds, so a missing competing phase is likelier than usual.", "r²SCAN can choose the wrong magnetic order, or give one to a crystal that really has none."], "caution": "The crystal's structure or ground state is in some doubt; see the notes after the results.", "structure": {"cell": {"a": 9.475}, "sites": [["Fr", "8c", 0.25, 0.25, 0.25], ["Rb", "4a", 0, 0, 0], ["Ag", "4b", 0.5, 0.5, 0.5], ["F", "24e", 0.2805, 0, 0]], "relaxed_in": "r²SCAN", "starting_structure": "a guess, made by putting other elements into another crystal's structure, with its cell estimated from like compounds, by learned potentials and a fit to DFT's volumes"}, "values": {"is_altermagnet": false, "largest_spin_moment_within_a_sphere_μB": 0.96}, "ground_state": {"method": "r²SCAN", "program": "dft", "energy_above_hull_meV_per_atom": 0, "magnetic_order": "antiferromagnetic"}, "notes_on_the_results": {"notes": ["It isn't an altermagnet, since a translation takes one spin's atoms to the other's, which makes the two spins' bands the same at every k-point. None of the orders that were searched is one.", "The remaining notes are on the crystal's structure and ground state.", "Without a U, the gap in r²SCAN of a compound with moments on an open d shell can be several times too narrow."]}}